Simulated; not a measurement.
{"material": "Pm-3m NbRh₃(111) on I4₁/amd SrCu₂O₂(100)", "family": "metals on semiconductors and insulators", "design": {"substrate": "SrCu2O2", "film": "NbRh3", "fit": 1}, "method": "One abrupt interface between two stoichiometric slabs in vacuum, at 0 K, with the film strained to the substrate. Indices are on the axes of each space group's standard setting. Each crystal was relaxed beforehand in r²SCAN+rVV10 in VASP. The learned potential PET-MAD ranked its faces and endings, and with D3 chose the arrangement, and but for magnetic metals and some other magnets set the film's thinning and inner displacements and each slab's far face, which DFT holds as they are. r²SCAN+rVV10 in our DFT code (PAW, 480 eV, dipole correction) relaxed up to 6 Å on each side of the interface, and the same atoms of each slab alone, for up to three pairs of endings. The values are those of the pair with the highest work of separation less the cost of its two cuts, which is the potential's less what the bare slabs gain in DFT. Band edges are those of the unstrained bulk crystals in HSE06, plus any spin–orbit shift from r²SCAN in VASP, lined up by the atoms' potentials in each slab's middle, and followed to the interface along any field there.", "check_against_measurements": {"summary": "The barriers were compared with published measurements on 249 pairs, whatever face was measured and with a pair's two barriers related by its measured gap, and were 0.45 eV off for electrons and 0.53 for holes (root mean square), with the largest misses on wide gaps. Their differences between two substrates under one metal beat predicting none, though for electrons only narrowly without the gaps of over 5 eV, but those between two metals on one substrate didn't: they were 0.44 eV off against 0.38, though 70% of those measured at 0.2 eV or more had the right sign. The works were compared with those of 62 pairs, mostly from liquid drops on ceramics or glass and then raised by 28% (the median by which the solid metals' calculated surface energies exceed their liquids' measured surface tensions), and were 0.76 J/m² too high on average, most of all on nitrides, SiC and diamond, and their differences were worse than predicting none (1.04 against 0.54 J/m²). The dipole is unchecked. Where two metals' barriers were calculated to differ by 0.65 eV or more, the measured difference was typically a third of that, so a ranking of metals is the calculation's, and may not hold in real contacts. The 25 electron barriers that were calculated at 0.6 eV or less, with 1.5 eV or more for holes, were 0.5 eV too low on average. About a fifth of the library was added after this comparison: most of its magnets, ordered alloys and semimetals, every crystal of over 24 atoms, and those with Pr, Nd or a noble gas. Eleven electron barriers with those metals, seven of them Cr's, were then 0.77 eV off, or 0.43 without Cr on BN, which was 2.2 eV too low. Three more were stopped unfinished.", "properties": {"electron barrier": {"bar": "missed, with an error in a change of substrate of 0.63 eV, against a bar of 0.40 and 1.31 for predicting no change", "least_change_taken_as_resolved": "0.65 eV"}, "hole barrier": {"bar": "missed, with an error in a change of substrate of 0.80 eV, against a bar of 0.40 and 1.71 for predicting no change", "least_change_taken_as_resolved": "0.8 eV"}}, "failed": {"a barrier's change between two metals on one substrate": "an error of 0.44 eV, against a bar of 0.40 and 0.38 for predicting no change", "work of separation": "an error in a change of 1.04 J/m², against a bar of 0.45 and 0.54 for predicting no change"}}, "known_limit": "Against measurements of liquid metals on crystals with a gap, this method's works of separation did worse than predicting no change. They are those of ideal, clean faces, and can be many times the measured ones, above all on diamond, SiC and nitrides. Our DFT code often warns that a k-mesh, which is shifted off Γ, lacks the crystal's symmetry. For 107 bulk crystals with that warning, the HSE06 gaps were within 0.1 eV of VASP's. Its effect on the slabs is untested.", "warnings": ["Nothing tests how far the two crystals would react in time, or whether this interface could be grown. Other faces, endings or oxygen contents can give very different values."], "caution": "Some of these results are doubtful; see the notes after them.", "substrate": {"formula": "SrCu2O2", "space_group": "I4_1/amd", "lattice_lengths_A": [5.418, 5.418, 9.833], "face": "(100)", "cells_in_the_ending": 1, "outer_planes_before_relaxing": "Cu, Sr₂Cu₂O₄ at 1.4 Å, Cu₂ at 2.7 Å (the cut goes through a plane of Cu₂, and leaves it partly filled, with Cu)", "on_the_relaxed_bare_face": "each element's outermost atom lies at a depth of 0.0 Å for Cu, 0.4 Å for O and 0.5 Å for Sr", "hse06_gap_eV": 3.09, "r2scan_rvv10_gap_without_spin_orbit_coupling_eV": 2.03, "spin_orbit_coupling_included": true, "bare_ionisation_energy_eV": 4.73, "bare_electron_affinity_eV": 1.64}, "film": {"formula": "NbRh3", "space_group": "Pm-3m", "lattice_lengths_A": [3.86, 3.86, 3.86], "face": "(111)", "cells_in_the_ending": 1, "outer_planes_before_relaxing": "NbRh₃, NbRh₃ at 2.2 Å", "on_the_relaxed_bare_face": "each element's outermost atom lies at a depth of 0.0 Å for Rh and 0.1 Å for Nb", "note": "The lattice lengths are the unstrained crystal's, and the bare levels the strained film's.", "bare_work_function_eV": 4.95}, "fit": "2 cells of NbRh₃(111) on 1 of SrCu₂O₂(100), with [10-1] along [010], in 53.3 Å² and 118 atoms; the film is strained by +4.0% and −0.7% in the plane and −0.8% along its normal", "values": {"electron_barrier_eV": 1.66, "hole_barrier_eV": 1.44, "work_of_separation_J_per_m2": 2.11, "shortest_distance_across_A": 1.97, "interface_dipole_eV": 1.66}, "standard_errors": {}, "definitions": {"electron_barrier_eV": "The substrate's conduction edge less the Fermi level.", "hole_barrier_eV": "The Fermi level less the substrate's valence edge.", "work_of_separation_J_per_m2": "The energy to part the interface into two relaxed slabs, with the film still strained.", "shortest_distance_across_A": "The shortest distance between an atom of the substrate and one of the film.", "interface_dipole_eV": "How far joining raises the film's levels against the substrate's, from where a common vacuum level puts them."}, "search": ["the learned potential PET-MAD, with D3's dispersion, relaxed 32 placings, and has a work of separation of 2.31 J/m² for this one", "SrCu₂O₂ ends, before relaxing and in one cell of its face, in Cu, Sr₂Cu₂O₄ at 1.4 Å, Cu₂ at 2.7 Å (the cut goes through a plane of Cu₂, and leaves it partly filled, with Cu)", "NbRh₃ ends, before relaxing and in one cell of its face, in NbRh₃, NbRh₃ at 2.2 Å"], "other_endings": [], "bonding": "shortest distance across 1.97 Å (Nb–O, the film's atom first); contacts within 1.17 times their covalent radii and 0.7 Å of both atoms' shortest: Nb–O 1.9 per nm² at 1.97 Å, Nb–Cu 5.6 per nm² at 2.51–2.92 Å, Rh–Cu 11.3 per nm² at 2.59–2.79 Å, Rh–Sr 5.6 per nm² at 2.82–3.21 Å", "structure": {"cell_A": [[5.418, 0.0, 0.0], [0.0, 9.833, 0.0], [0.0, 0.0, 44.8]], "symbols": "Cu Sr Sr Cu Cu O O O O Cu Cu Sr Sr Cu Cu O O O O Cu Cu Sr Sr Cu Cu O O O O Cu Cu Sr Sr Cu Cu O O O O Cu Cu Sr Sr Cu Cu O O O O Cu Cu Sr Sr Cu Cu O O O O Cu Cu Sr Sr Cu Cu O O O O Cu Nb Rh Rh Rh Nb Rh Rh Rh Nb Rh Rh Rh Nb Rh Rh Rh Nb Rh Rh Rh Nb Rh Rh Rh Nb Rh Rh Rh Nb Rh Rh Rh Nb Rh Rh Rh Nb Rh Rh Rh Nb Rh Rh Rh Nb Rh Rh Rh", "substrate_atoms": 70, "positions_from_the_learned_potential_A": [[5.42, 0.55, 7.17], [2.71, 2.34, 7.76], [0.0, 4.89, 7.73], [1.36, 8.48, 7.7], [4.05, 8.47, 7.7], [5.42, 2.39, 7.63], [2.7, 4.7, 7.77], [2.71, 9.7, 7.88], [5.42, 7.28, 7.87], [2.71, 5.97, 9.05], [0.0, 1.54, 9.34], [5.42, 7.35, 10.42], [2.71, 9.76, 10.45], [4.06, 3.64, 10.42], [1.36, 3.64, 10.42], [2.71, 7.28, 10.37], [5.42, 0.03, 10.47], [0.0, 4.89, 10.46], [2.71, 2.39, 10.43], [0.0, 1.19, 11.86], [2.71, 6.1, 11.77], [2.71, 2.46, 13.16], [5.42, 4.92, 13.16], [1.35, 8.6, 13.16], [4.06, 8.6, 13.16], [0.0, 2.47, 13.16], [2.71, 4.9, 13.16], [2.71, 0.01, 13.16], [5.42, 7.36, 13.16], [2.71, 6.15, 14.52], [0.0, 1.23, 14.52], [0.0, 7.37, 15.87], [2.71, 0.0, 15.87], [4.06, 3.69, 15.87], [1.35, 3.69, 15.87], [2.71, 7.39, 15.87], [5.42, 9.82, 15.87], [0.0, 4.93, 15.87], [2.71, 2.44, 15.87], [0.0, 1.23, 17.23], [2.71, 6.15, 17.23], [2.71, 2.46, 18.58], [0.0, 4.92, 18.58], [1.35, 8.6, 18.58], [4.06, 8.6, 18.58], [0.0, 2.47, 18.58], [2.71, 4.9, 18.58], [2.71, 0.01, 18.58], [5.42, 7.36, 18.58], [2.71, 5.95, 20.12], [5.42, 1.11, 19.8], [5.42, 7.31, 21.38], [2.71, 9.67, 21.26], [4.05, 3.65, 21.26], [1.36, 3.65, 21.26], [2.71, 7.14, 21.54], [5.42, 9.72, 21.16], [5.42, 4.88, 21.25], [2.71, 2.39, 21.2], [0.0, 1.3, 22.31], [2.71, 6.11, 23.08], [2.71, 2.34, 23.82], [0.0, 5.01, 24.03], [1.34, 8.69, 24.41], [4.08, 8.69, 24.42], [0.0, 2.61, 23.56], [2.71, 4.88, 24.5], [2.71, 9.77, 23.66], [0.0, 7.47, 23.82], [0.0, 1.15, 24.81], [2.72, 1.53, 37.52], [4.09, 4.01, 37.62], [0.01, 1.6, 37.63], [1.35, 4.01, 37.62], [0.0, 3.17, 35.55], [4.07, 0.7, 35.45], [2.72, 3.16, 35.44], [1.36, 0.7, 35.45], [0.01, 9.69, 33.24], [1.36, 2.31, 33.24], [2.72, 9.69, 33.24], [4.07, 2.31, 33.24], [2.71, 1.49, 31.09], [4.06, 3.94, 31.06], [0.01, 1.46, 31.05], [1.37, 3.94, 31.06], [0.0, 3.07, 28.86], [4.06, 0.62, 28.85], [2.71, 3.11, 28.85], [1.38, 0.62, 28.85], [0.01, 9.51, 26.82], [1.34, 2.3, 26.73], [0.01, 4.64, 26.82], [4.09, 2.3, 26.73], [0.01, 6.45, 37.52], [1.38, 8.92, 37.62], [2.71, 6.52, 37.63], [4.06, 8.92, 37.62], [2.71, 8.09, 35.55], [1.37, 5.62, 35.45], [0.01, 8.08, 35.44], [4.06, 5.62, 35.45], [2.72, 4.77, 33.24], [4.07, 7.23, 33.24], [0.01, 4.77, 33.24], [1.36, 7.23, 33.24], [0.01, 6.38, 31.09], [1.36, 8.85, 31.06], [2.72, 6.39, 31.05], [4.07, 8.85, 31.05], [2.72, 8.01, 28.71], [1.38, 5.56, 28.86], [0.01, 7.95, 28.9], [4.05, 5.55, 28.86], [2.72, 4.72, 26.48], [4.07, 7.17, 26.67], [2.72, 9.62, 26.58], [1.37, 7.17, 26.67]], "relaxed_positions_A": [[5.42, 0.55, 7.17], [2.71, 2.34, 7.76], [0.0, 4.89, 7.73], [1.36, 8.48, 7.7], [4.05, 8.47, 7.7], [5.42, 2.39, 7.63], [2.7, 4.7, 7.77], [2.71, 9.7, 7.88], [5.42, 7.28, 7.87], [2.71, 5.97, 9.05], [0.0, 1.54, 9.34], [5.42, 7.35, 10.42], [2.71, 9.76, 10.45], [4.06, 3.64, 10.42], [1.36, 3.64, 10.42], [2.71, 7.28, 10.37], [5.42, 0.03, 10.47], [0.0, 4.89, 10.46], [2.71, 2.39, 10.43], [0.0, 1.19, 11.86], [2.71, 6.1, 11.77], [2.71, 2.46, 13.16], [5.42, 4.92, 13.16], [1.35, 8.6, 13.16], [4.06, 8.6, 13.16], [0.0, 2.47, 13.16], [2.71, 4.9, 13.16], [2.71, 0.01, 13.16], [5.42, 7.36, 13.16], [2.71, 6.15, 14.52], [0.0, 1.23, 14.52], [0.0, 7.37, 15.87], [2.71, 0.0, 15.87], [4.06, 3.69, 15.87], [1.35, 3.69, 15.87], [2.71, 7.39, 15.87], [5.42, 9.82, 15.87], [0.0, 4.93, 15.87], [2.71, 2.44, 15.87], [0.0, 1.23, 17.23], [2.71, 6.15, 17.23], [2.71, 2.46, 18.58], [0.0, 4.92, 18.58], [1.35, 8.6, 18.58], [4.06, 8.6, 18.58], [0.0, 2.47, 18.58], [2.71, 4.9, 18.58], [2.71, 0.01, 18.58], [5.42, 7.36, 18.58], [2.71, 5.96, 20.1], [5.42, 1.1, 19.8], [5.42, 7.3, 21.35], [2.71, 9.68, 21.26], [4.05, 3.65, 21.26], [1.37, 3.65, 21.26], [2.71, 7.14, 21.53], [5.42, 9.7, 21.15], [5.42, 4.88, 21.26], [2.71, 2.38, 21.22], [0.0, 1.29, 22.3], [2.71, 6.06, 23.02], [2.71, 2.35, 23.82], [0.0, 5.0, 24.0], [1.32, 8.68, 24.36], [4.11, 8.68, 24.36], [0.0, 2.63, 23.5], [2.71, 4.9, 24.49], [2.71, 9.76, 23.74], [0.0, 7.44, 23.84], [0.0, 1.22, 24.8], [2.72, 1.55, 37.53], [4.08, 4.02, 37.63], [0.0, 1.62, 37.63], [1.35, 4.02, 37.63], [0.0, 3.19, 35.56], [4.07, 0.72, 35.45], [2.71, 3.18, 35.45], [1.35, 0.72, 35.45], [0.01, 9.71, 33.25], [1.36, 2.33, 33.25], [2.71, 9.71, 33.25], [4.07, 2.33, 33.25], [2.71, 1.5, 31.08], [4.07, 3.95, 31.06], [0.01, 1.48, 31.06], [1.36, 3.95, 31.06], [0.01, 3.08, 28.85], [4.06, 0.62, 28.85], [2.71, 3.12, 28.87], [1.37, 0.62, 28.85], [0.01, 9.57, 26.82], [1.35, 2.3, 26.73], [0.01, 4.64, 26.79], [4.08, 2.3, 26.73], [0.01, 6.47, 37.53], [1.38, 8.94, 37.63], [2.71, 6.53, 37.63], [4.05, 8.94, 37.63], [2.71, 8.11, 35.56], [1.36, 5.64, 35.45], [0.0, 8.1, 35.45], [4.06, 5.64, 35.45], [2.71, 4.79, 33.25], [4.07, 7.25, 33.25], [0.01, 4.79, 33.25], [1.36, 7.25, 33.25], [0.01, 6.39, 31.07], [1.36, 8.86, 31.06], [2.71, 6.41, 31.05], [4.07, 8.86, 31.06], [2.71, 8.0, 28.72], [1.38, 5.56, 28.85], [0.01, 7.97, 28.9], [4.05, 5.56, 28.85], [2.71, 4.72, 26.45], [4.07, 7.19, 26.67], [2.71, 9.64, 26.58], [1.36, 7.19, 26.67]], "largest_force_eV_per_A": 0.055}, "notes_on_the_results": {"warnings": ["SrCu₂O₂'s bare levels, and so the dipole, are those of its partly filled plane, and may be far from a real surface's. So may the line-up, where the crystals hardly bond."]}, "run_times": ["structure search with the learned potential PET-MAD and D3 (118 atoms): 189 s on 16 vCPUs (Intel Xeon).", "r²SCAN+rVV10 potentials and edges of a bulk crystal in our DFT code (10 atoms): 8 s on 16 vCPUs (Intel Xeon).", "HSE06 band edges of a bulk crystal in our DFT code (10 atoms): 11 s on 16 vCPUs (AMD EPYC).", "r²SCAN+rVV10 relaxation of a slab in our DFT code, 3 runs (48 to 118 atoms): 97 to 494 s each on 16 vCPUs (AMD EPYC, Intel Xeon).", "r²SCAN+rVV10 single point of a slab in our DFT code, 3 runs (48 to 118 atoms): 85 to 341 s each on 16 vCPUs (AMD EPYC, Intel Xeon)."]}